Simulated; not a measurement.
{"series": "Wet etching by H₂O₂ with NH₃, as an oxidant, with 3 further water molecules: MH with three M′H₃ groups, one of which leaves", "what_changes": "the elements M and M′", "about": "These values are gathered from the members' own records, and the series may have further members that aren't given here. A pair of members is compared in the methods that have both. The methods disagree on it if two put it in opposite orders, each by more than any stated margin, and it's otherwise too close to tell if one is within that margin. Signs are counted likewise. A percentage is null where the mean size is within the margin. Agreement between methods doesn't show that they're right.", "quantities": [{"quantity": "the free-energy barrier at 25 °C, in kJ/mol, as the largest rise from the separate reactants, their complex or an intermediate", "methods_and_checks": ["Each cluster is a free molecule, whose name gives the bond that breaks after a dash, or as atoms 1 and 2 of its SMILES, and one step's rate isn't a film's etch rate. The functionals' values are def2-TZVPD single points by PySCF 2.15.1, in SMD water unless another continuum is named, on B3LYP-D4's structures, which a learned potential proposed, and with B3LYP-D4's vibrations. Any CCSD(T) is Psi4 1.11's DLPNO, with MP2's correction to the basis limit and ωB97M-V's solvation. The separate reactants are the cluster alone, and the etchant with its waters, each at 1 mol/L but for water, which is pure. Every method's barrier is along the path whose top is the lowest found by ωB97M-V, though it may start from a minimum beside that path, and every method's highest free energy is on that same path, which needn't be the lowest by the other methods. These calculations missed their check against measurements. ωB97M-V's barriers are 13 kJ/mol (17%) off on average for molecules in water, and order 49 of 53 clearly different pairs rightly, but its differences are about as far off as the measured ones are large. Against films' etch rates it's 27 kJ/mol (30%) off for Si, Ge and their compounds, and 44 (54%) too low for metals' oxides. It orders only 24 of 35 clear pairs of films rightly, and wrongly makes nitride faster than silica in dilute HF, and Ge slower than Si in H₂O₂.", "In our oxidations by peroxides, ωB97M-V is on average 14 kJ/mol (about 12% of the barrier) above CCSD(T) at 100 highest saddles whose O–O is over 1.7 Å, by up to 49, but on average level with it at 292 shorter ones. So a barrier with a long O–O is probably too high, and its choice between two mechanisms with unlike O–O lengths is unreliable.", "The products' complex is the lowest oxidised form that was found, which may lie further steps beyond the last saddle.", "The etchant's parts start together, and the cost of bringing them together from a dilute bath is left out."], "members": [{"member": "SiH(SiH₃)₂–SiH₃", "note": "Oxidation in several steps. Its zero leaves out the coming together of NH₃ and H₂O₂ from a dilute bath, whose free energy is +3 kJ/mol by ωB97M-V at 1 mol/L, from three waters round each.", "ωB97M-V": 87.3, "PBE0-D3(BJ)": 77.0, "r²SCAN-D4": 51.4, "LC-ωPBE-D3(BJ)": 114.4, "ωB97M-V in C-PCM": 94.0}, {"member": "SiH(GeH₃)₂–GeH₃", "note": "Oxidation in several steps. Its zero leaves out the coming together of NH₃ and H₂O₂ from a dilute bath, whose free energy is +3 kJ/mol by ωB97M-V at 1 mol/L, from three waters round each.", "ωB97M-V": 83.8, "PBE0-D3(BJ)": 74.2, "r²SCAN-D4": 59.0, "LC-ωPBE-D3(BJ)": 106.6, "ωB97M-V in C-PCM": 83.0}, {"member": "GeH(SiH₃)₂–SiH₃", "note": "Oxidation in several steps. Its zero leaves out the coming together of NH₃ and H₂O₂ from a dilute bath, whose free energy is +3 kJ/mol by ωB97M-V at 1 mol/L, from three waters round each.", "ωB97M-V": 77.7, "PBE0-D3(BJ)": 71.6, "r²SCAN-D4": 56.4, "LC-ωPBE-D3(BJ)": 105.4, "ωB97M-V in C-PCM": 83.0}, {"member": "GeH(GeH₃)₂–GeH₃", "note": "Oxidation in one step. Its zero leaves out the coming together of NH₃ and H₂O₂ from a dilute bath, whose free energy is +3 kJ/mol by ωB97M-V at 1 mol/L, from three waters round each.", "ωB97M-V": 145.4, "PBE0-D3(BJ)": 131.7, "r²SCAN-D4": 102.4, "LC-ωPBE-D3(BJ)": 170.1, "ωB97M-V in C-PCM": 145.1}], "agreement": {"margin": 4.0, "all methods": {"on_each_member's_sign": {"agree": 4, "disagree": 0}, "on_each_pair's_order": {"agree": 3, "disagree": 2, "too_close_to_tell": 1}}, "PBE0-D3(BJ) against ωB97M-V": {"on_each_member's_sign": {"agree": 4, "disagree": 0}, "on_each_pair's_order": {"agree": 4, "disagree": 0, "too_close_to_tell": 2}, "mean_difference": -9.93, "mean_absolute_difference_as_percent_of_the_mean_size": 10.1, "mean_absolute_difference_in_changes_between_members_as_percent_of_their_mean_size": 11.4}, "r²SCAN-D4 against ωB97M-V": {"on_each_member's_sign": {"agree": 4, "disagree": 0}, "on_each_pair's_order": {"agree": 3, "disagree": 1, "too_close_to_tell": 2}, "mean_difference": -31.2, "mean_absolute_difference_as_percent_of_the_mean_size": 31.7, "mean_absolute_difference_in_changes_between_members_as_percent_of_their_mean_size": 36.9}, "LC-ωPBE-D3(BJ) against ωB97M-V": {"on_each_member's_sign": {"agree": 4, "disagree": 0}, "on_each_pair's_order": {"agree": 4, "disagree": 0, "too_close_to_tell": 2}, "mean_difference": 25.6, "mean_absolute_difference_as_percent_of_the_mean_size": 26.0, "mean_absolute_difference_in_changes_between_members_as_percent_of_their_mean_size": 8.3}, "ωB97M-V in C-PCM against ωB97M-V": {"on_each_member's_sign": {"agree": 4, "disagree": 0}, "on_each_pair's_order": {"agree": 4, "disagree": 0, "too_close_to_tell": 2}, "mean_difference": 2.72, "mean_absolute_difference_as_percent_of_the_mean_size": 3.3, "mean_absolute_difference_in_changes_between_members_as_percent_of_their_mean_size": 13.6}}}, {"quantity": "the path's highest free energy above the separate reactants at 25 °C, in kJ/mol", "methods_and_checks": ["Each cluster is a free molecule, whose name gives the bond that breaks after a dash, or as atoms 1 and 2 of its SMILES, and one step's rate isn't a film's etch rate. The functionals' values are def2-TZVPD single points by PySCF 2.15.1, in SMD water unless another continuum is named, on B3LYP-D4's structures, which a learned potential proposed, and with B3LYP-D4's vibrations. Any CCSD(T) is Psi4 1.11's DLPNO, with MP2's correction to the basis limit and ωB97M-V's solvation. The separate reactants are the cluster alone, and the etchant with its waters, each at 1 mol/L but for water, which is pure. Every method's barrier is along the path whose top is the lowest found by ωB97M-V, though it may start from a minimum beside that path, and every method's highest free energy is on that same path, which needn't be the lowest by the other methods. These calculations missed their check against measurements. ωB97M-V's barriers are 13 kJ/mol (17%) off on average for molecules in water, and order 49 of 53 clearly different pairs rightly, but its differences are about as far off as the measured ones are large. Against films' etch rates it's 27 kJ/mol (30%) off for Si, Ge and their compounds, and 44 (54%) too low for metals' oxides. It orders only 24 of 35 clear pairs of films rightly, and wrongly makes nitride faster than silica in dilute HF, and Ge slower than Si in H₂O₂.", "In our oxidations by peroxides, ωB97M-V is on average 14 kJ/mol (about 12% of the barrier) above CCSD(T) at 100 highest saddles whose O–O is over 1.7 Å, by up to 49, but on average level with it at 292 shorter ones. So a barrier with a long O–O is probably too high, and its choice between two mechanisms with unlike O–O lengths is unreliable.", "The products' complex is the lowest oxidised form that was found, which may lie further steps beyond the last saddle.", "The etchant's parts start together, and the cost of bringing them together from a dilute bath is left out."], "members": [{"member": "SiH(SiH₃)₂–SiH₃", "ωB97M-V": 87.3, "PBE0-D3(BJ)": 77.0, "r²SCAN-D4": 51.4, "LC-ωPBE-D3(BJ)": 114.4, "ωB97M-V in C-PCM": 94.0}, {"member": "SiH(GeH₃)₂–GeH₃", "ωB97M-V": 83.8, "PBE0-D3(BJ)": 74.2, "r²SCAN-D4": 59.0, "LC-ωPBE-D3(BJ)": 106.6, "ωB97M-V in C-PCM": 83.0}, {"member": "GeH(SiH₃)₂–SiH₃", "ωB97M-V": 77.7, "PBE0-D3(BJ)": 71.6, "r²SCAN-D4": 56.4, "LC-ωPBE-D3(BJ)": 105.4, "ωB97M-V in C-PCM": 83.0}, {"member": "GeH(GeH₃)₂–GeH₃", "ωB97M-V": 145.4, "PBE0-D3(BJ)": 131.7, "r²SCAN-D4": 102.4, "LC-ωPBE-D3(BJ)": 170.1, "ωB97M-V in C-PCM": 145.1}], "agreement": {"margin": 4.0, "all methods": {"on_each_member's_sign": {"agree": 4, "disagree": 0}, "on_each_pair's_order": {"agree": 3, "disagree": 2, "too_close_to_tell": 1}}, "PBE0-D3(BJ) against ωB97M-V": {"on_each_member's_sign": {"agree": 4, "disagree": 0}, "on_each_pair's_order": {"agree": 4, "disagree": 0, "too_close_to_tell": 2}, "mean_difference": -9.93, "mean_absolute_difference_as_percent_of_the_mean_size": 10.1, "mean_absolute_difference_in_changes_between_members_as_percent_of_their_mean_size": 11.4}, "r²SCAN-D4 against ωB97M-V": {"on_each_member's_sign": {"agree": 4, "disagree": 0}, "on_each_pair's_order": {"agree": 3, "disagree": 1, "too_close_to_tell": 2}, "mean_difference": -31.2, "mean_absolute_difference_as_percent_of_the_mean_size": 31.7, "mean_absolute_difference_in_changes_between_members_as_percent_of_their_mean_size": 36.9}, "LC-ωPBE-D3(BJ) against ωB97M-V": {"on_each_member's_sign": {"agree": 4, "disagree": 0}, "on_each_pair's_order": {"agree": 4, "disagree": 0, "too_close_to_tell": 2}, "mean_difference": 25.6, "mean_absolute_difference_as_percent_of_the_mean_size": 26.0, "mean_absolute_difference_in_changes_between_members_as_percent_of_their_mean_size": 8.3}, "ωB97M-V in C-PCM against ωB97M-V": {"on_each_member's_sign": {"agree": 4, "disagree": 0}, "on_each_pair's_order": {"agree": 4, "disagree": 0, "too_close_to_tell": 2}, "mean_difference": 2.72, "mean_absolute_difference_as_percent_of_the_mean_size": 3.3, "mean_absolute_difference_in_changes_between_members_as_percent_of_their_mean_size": 13.6}}}]}